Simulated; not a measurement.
{"material": "P6₃/mmc La(0001) on P-3m1 MgO₂H₂(0001)", "family": "metals on semiconductors and insulators", "design": {"substrate": "MgO2H2", "film": "La", "fit": 1}, "method": "One abrupt interface between two stoichiometric slabs in vacuum, at 0 K, with the film strained to the substrate. Indices are on the axes of each space group's standard setting. Each crystal was relaxed beforehand in r²SCAN+rVV10 in VASP. The learned potential PET-MAD ranked its faces and endings, and with D3 chose the arrangement, and but for magnetic metals and some other magnets set the film's thinning and inner displacements and each slab's far face, which DFT holds as they are. r²SCAN+rVV10 in our DFT code (PAW, 480 eV, dipole correction) relaxed up to 6 Å on each side of the interface, and the same atoms of each slab alone, for up to three pairs of endings. The values are those of the pair with the highest work of separation less the cost of its two cuts, which is the potential's less what the bare slabs gain in DFT. Band edges are those of the unstrained bulk crystals in HSE06, plus any spin–orbit shift from r²SCAN in VASP, lined up by the atoms' potentials in each slab's middle, and followed to the interface along any field there.", "check_against_measurements": {"summary": "The barriers were compared with published measurements on 249 pairs, whatever face was measured and with a pair's two barriers related by its measured gap, and were 0.45 eV off for electrons and 0.53 for holes (root mean square), with the largest misses on wide gaps. Their differences between two substrates under one metal beat predicting none, though for electrons only narrowly without the gaps of over 5 eV, but those between two metals on one substrate didn't: they were 0.44 eV off against 0.38, though 70% of those measured at 0.2 eV or more had the right sign. The works were compared with those of 62 pairs, mostly from liquid drops on ceramics or glass and then raised by 28% (the median by which the solid metals' calculated surface energies exceed their liquids' measured surface tensions), and were 0.76 J/m² too high on average, most of all on nitrides, SiC and diamond, and their differences were worse than predicting none (1.04 against 0.54 J/m²). The dipole is unchecked. Where two metals' barriers were calculated to differ by 0.65 eV or more, the measured difference was typically a third of that, so a ranking of metals is the calculation's, and may not hold in real contacts. The 25 electron barriers that were calculated at 0.6 eV or less, with 1.5 eV or more for holes, were 0.5 eV too low on average. About a fifth of the library was added after this comparison: most of its magnets, ordered alloys and semimetals, every crystal of over 24 atoms, and those with Pr, Nd or a noble gas. Eleven electron barriers with those metals, seven of them Cr's, were then 0.77 eV off, or 0.43 without Cr on BN, which was 2.2 eV too low. Three more were stopped unfinished.", "properties": {"electron barrier": {"bar": "missed, with an error in a change of substrate of 0.63 eV, against a bar of 0.40 and 1.31 for predicting no change", "least_change_taken_as_resolved": "0.65 eV"}, "hole barrier": {"bar": "missed, with an error in a change of substrate of 0.80 eV, against a bar of 0.40 and 1.71 for predicting no change", "least_change_taken_as_resolved": "0.8 eV"}}, "failed": {"a barrier's change between two metals on one substrate": "an error of 0.44 eV, against a bar of 0.40 and 0.38 for predicting no change", "work of separation": "an error in a change of 1.04 J/m², against a bar of 0.45 and 0.54 for predicting no change"}}, "known_limit": "Against measurements of liquid metals on crystals with a gap, this method's works of separation did worse than predicting no change. They are those of ideal, clean faces, and can be many times the measured ones, above all on diamond, SiC and nitrides.", "warnings": ["Nothing tests how far the two crystals would react in time, or whether this interface could be grown. Other faces, endings or oxygen contents can give very different values."], "caution": "Some of these results are doubtful; see the notes after them.", "substrate": {"formula": "MgO2H2", "space_group": "P-3m1", "lattice_lengths_A": [3.12, 3.12, 4.574], "face": "(0001)", "cells_in_the_ending": 1, "outer_planes_before_relaxing": "H, O at 1.0 Å, Mg at 2.0 Å", "on_the_relaxed_bare_face": "each element's outermost atom lies at a depth of 0.0 Å for H, 1.0 Å for O and 2.0 Å for Mg", "hse06_gap_eV": 6.54, "r2scan_rvv10_gap_without_spin_orbit_coupling_eV": 5.34, "spin_orbit_coupling_included": false, "bare_ionisation_energy_eV": 5.52, "bare_electron_affinity_eV": -1.03}, "film": {"formula": "La", "space_group": "P6_3/mmc", "lattice_lengths_A": [3.75, 3.75, 11.956], "face": "(0001)", "cells_in_the_ending": 1, "outer_planes_before_relaxing": "La, La at 3.0 Å", "note": "The lattice lengths are the unstrained crystal's, and the bare levels the strained film's.", "bare_work_function_eV": 3.4}, "fit": "3 cells of La(0001) on 4 of MgO₂H₂(0001), with [01-10] along [11-20], in 33.7 Å² and 92 atoms; the film is strained by −3.9% and −3.9% in the plane and +6.1% along its normal", "values": {"electron_barrier_eV": 1.34, "hole_barrier_eV": 5.2, "work_of_separation_J_per_m2": 0.55, "shortest_distance_across_A": 2.53, "interface_dipole_eV": 3.09}, "standard_errors": {"electron_barrier_eV": 0.05, "hole_barrier_eV": 0.05, "interface_dipole_eV": 0.05}, "definitions": {"electron_barrier_eV": "The substrate's conduction edge less the Fermi level.", "hole_barrier_eV": "The Fermi level less the substrate's valence edge.", "work_of_separation_J_per_m2": "The energy to part the interface into two relaxed slabs, with the film still strained.", "shortest_distance_across_A": "The shortest distance between an atom of the substrate and one of the film.", "interface_dipole_eV": "How far joining raises the film's levels against the substrate's, from where a common vacuum level puts them.", "standard_errors": "Rough allowances for tied endings, a field in a slab, charge in r²SCAN's bands or a semimetal's gap on the k-mesh. They aren't statistical, and leave out the method's own error."}, "search": ["the learned potential PET-MAD, with D3's dispersion, relaxed 32 placings, and has a work of separation of 0.60 J/m² for this one", "MgO₂H₂ ends, before relaxing and in one cell of its face, in H, O at 1.0 Å, Mg at 2.0 Å", "La ends, before relaxing and in one cell of its face, in La, La at 3.0 Å"], "other_endings": [], "bonding": "shortest distance across 2.53 Å (La–H, the film's atom first); contacts within 1.17 times their covalent radii and 0.7 Å of both atoms' shortest: La–H 5.9 per nm² at 2.53–2.55 Å, La–O 5.9 per nm² at 2.77–2.83 Å", "structure": {"cell_A": [[6.239, 0.0, 0.0], [-3.12, 5.404, 0.0], [0.0, 0.0, 43.2]], "symbols": "H O Mg O H H O Mg O H H O Mg O H H O Mg O H H O Mg O H H O Mg O H H O Mg O H H O Mg O H H O Mg O H H O Mg O H H O Mg O H H O Mg O H H O Mg O H H O Mg O H H O Mg O H H O Mg O H La La La La La La La La La La La La", "substrate_atoms": 80, "positions_from_the_learned_potential_A": [[1.57, 0.89, 7.14], [1.56, 0.9, 8.1], [-3.12, 5.4, 9.12], [0.01, 1.8, 10.17], [0.0, 1.8, 11.13], [1.56, 0.9, 11.75], [1.56, 0.9, 12.71], [0.0, 0.0, 13.75], [0.0, 1.8, 14.79], [0.0, 1.8, 15.75], [1.56, 0.9, 16.32], [1.56, 0.9, 17.28], [0.0, 0.0, 18.32], [0.0, 1.8, 19.36], [-0.01, 1.75, 20.32], [1.65, 0.95, 20.98], [1.58, 0.92, 21.94], [3.11, 5.39, 22.84], [-0.01, 1.82, 24.07], [-0.05, 1.22, 24.86], [0.01, 3.59, 7.14], [0.0, 3.6, 8.1], [-1.56, 2.7, 9.12], [-1.55, 4.5, 10.17], [-1.56, 4.5, 11.13], [0.0, 3.6, 11.75], [0.0, 3.6, 12.71], [-1.56, 2.7, 13.75], [-1.56, 4.5, 14.79], [-1.56, 4.5, 15.75], [0.0, 3.6, 16.32], [0.0, 3.6, 17.28], [-1.56, 2.7, 18.32], [-1.56, 4.5, 19.36], [-1.55, 4.51, 20.32], [-0.01, 3.57, 21.01], [-0.0, 3.6, 21.97], [-1.56, 2.71, 22.95], [-1.57, 4.51, 23.98], [-1.81, 4.71, 24.91], [4.69, 0.89, 7.14], [4.68, 0.9, 8.1], [0.0, 5.4, 9.12], [3.13, 1.8, 10.17], [3.12, 1.8, 11.13], [4.68, 0.9, 11.75], [4.68, 0.9, 12.71], [3.12, 0.0, 13.75], [3.12, 1.8, 14.79], [3.12, 1.8, 15.75], [4.68, 0.9, 16.32], [4.68, 0.9, 17.28], [3.12, 0.0, 18.32], [3.12, 1.8, 19.36], [3.12, 1.87, 20.32], [4.57, 0.94, 20.98], [4.65, 0.92, 21.94], [3.11, 0.02, 23.0], [3.11, 1.9, 24.11], [3.12, 2.66, 24.73], [3.13, 3.59, 7.14], [3.12, 3.6, 8.1], [1.56, 2.7, 9.12], [1.57, 4.5, 10.17], [1.56, 4.5, 11.13], [3.12, 3.6, 11.75], [3.12, 3.6, 12.71], [1.56, 2.7, 13.75], [1.56, 4.5, 14.79], [1.56, 4.5, 15.75], [3.12, 3.6, 16.32], [3.12, 3.6, 17.28], [1.56, 2.7, 18.32], [1.56, 4.5, 19.36], [1.53, 4.51, 20.32], [3.11, 3.62, 20.92], [3.11, 3.59, 21.89], [1.55, 2.71, 22.95], [1.55, 4.51, 23.98], [1.8, 4.71, 24.91], [5.17, 1.38, 36.06], [-0.02, 3.19, 33.1], [4.29, 2.93, 29.92], [0.01, 3.23, 26.4], [2.05, 3.19, 36.06], [3.1, 4.99, 33.1], [0.73, 4.91, 29.93], [3.14, 4.95, 27.8], [-1.07, 4.99, 36.06], [3.1, 1.39, 33.1], [1.1, 1.61, 29.91], [3.13, 1.22, 26.8]], "relaxed_positions_A": [[1.57, 0.89, 7.14], [1.56, 0.9, 8.1], [-3.12, 5.4, 9.12], [0.01, 1.8, 10.17], [0.0, 1.8, 11.13], [1.56, 0.9, 11.75], [1.56, 0.9, 12.71], [0.0, 0.0, 13.75], [0.0, 1.8, 14.79], [0.0, 1.8, 15.75], [1.56, 0.9, 16.32], [1.56, 0.9, 17.28], [0.0, 0.0, 18.32], [0.0, 1.8, 19.36], [-0.0, 1.76, 20.32], [1.64, 0.94, 20.95], [1.58, 0.91, 21.91], [3.12, 5.39, 22.86], [-0.01, 1.81, 24.04], [-0.09, 1.22, 24.82], [0.01, 3.59, 7.14], [0.0, 3.6, 8.1], [-1.56, 2.7, 9.12], [-1.55, 4.5, 10.17], [-1.56, 4.5, 11.13], [0.0, 3.6, 11.75], [0.0, 3.6, 12.71], [-1.56, 2.7, 13.75], [-1.56, 4.5, 14.79], [-1.56, 4.5, 15.75], [0.0, 3.6, 16.32], [0.0, 3.6, 17.28], [-1.56, 2.7, 18.32], [-1.56, 4.5, 19.36], [-1.55, 4.51, 20.32], [0.0, 3.56, 20.97], [-0.0, 3.59, 21.93], [-1.56, 2.7, 22.95], [-1.57, 4.51, 23.95], [-1.75, 4.61, 24.91], [4.69, 0.89, 7.14], [4.68, 0.9, 8.1], [0.0, 5.4, 9.12], [3.13, 1.8, 10.17], [3.12, 1.8, 11.13], [4.68, 0.9, 11.75], [4.68, 0.9, 12.71], [3.12, 0.0, 13.75], [3.12, 1.8, 14.79], [3.12, 1.8, 15.75], [4.68, 0.9, 16.32], [4.68, 0.9, 17.28], [3.12, 0.0, 18.32], [3.12, 1.8, 19.36], [3.12, 1.86, 20.32], [4.59, 0.93, 20.95], [4.65, 0.91, 21.91], [3.12, 0.01, 22.99], [3.12, 1.88, 24.11], [3.09, 2.63, 24.75], [3.13, 3.59, 7.14], [3.12, 3.6, 8.1], [1.56, 2.7, 9.12], [1.57, 4.5, 10.17], [1.56, 4.5, 11.13], [3.12, 3.6, 11.75], [3.12, 3.6, 12.71], [1.56, 2.7, 13.75], [1.56, 4.5, 14.79], [1.56, 4.5, 15.75], [3.12, 3.6, 16.32], [3.12, 3.6, 17.28], [1.56, 2.7, 18.32], [1.56, 4.5, 19.36], [1.55, 4.51, 20.32], [3.12, 3.6, 20.91], [3.12, 3.58, 21.87], [1.55, 2.7, 22.95], [1.56, 4.51, 23.96], [1.81, 4.62, 24.91], [5.22, 1.23, 36.17], [0.02, 3.03, 33.21], [4.28, 2.92, 30.19], [0.05, 3.05, 26.59], [2.1, 3.03, 36.17], [3.14, 4.83, 33.21], [0.92, 4.84, 30.22], [3.18, 4.75, 27.74], [-1.02, 4.83, 36.17], [3.14, 1.23, 33.21], [1.15, 1.4, 30.18], [3.17, 1.09, 26.77]], "largest_force_eV_per_A": 0.077}, "notes_on_the_results": {"warnings": ["The slab of MgO₂H₂ carries a field, by which its levels are put 0.34 eV lower at the interface than in its middle. The values are less sure for that.", "In the joined cell, through much of the slab of La, some distances between neighbours have changed by about 0.3 Å beyond any strain, so it may no longer have the structure that is named."]}, "run_times": ["structure search with the learned potential PET-MAD and D3 (92 atoms): 244 s on 16 vCPUs (AMD EPYC).", "r²SCAN+rVV10 potentials and edges of a bulk crystal in our DFT code (5 atoms): 3 s on 16 vCPUs (AMD EPYC).", "HSE06 band edges of a bulk crystal in our DFT code (5 atoms): 7 s on 16 vCPUs (AMD EPYC).", "r²SCAN+rVV10 relaxation of a slab in our DFT code, 2 runs (12 to 92 atoms): 326 to 1,915 s each on 16 vCPUs (AMD EPYC, Intel Xeon).", "r²SCAN+rVV10 single point of a slab in our DFT code, 2 runs (12 to 92 atoms): 49 to 495 s each on 16 vCPUs (Intel Xeon).", "r²SCAN+rVV10 relaxation of a slab in our DFT code (80 atoms): 161 s on 16 vCPUs (Intel Xeon).", "r²SCAN+rVV10 single point of a slab in our DFT code (80 atoms): 66 s on 16 vCPUs (Intel Xeon)."]}